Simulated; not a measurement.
{"series": "Ordered monolayers: R = octadecyl; bare Al(111); 4.15 molecules per nm²", "what_changes": "the head", "about": "These values are gathered from the members' own records, and the series may have further members that aren't given here. A pair of members is compared in the methods that have both. The methods disagree on it if two put it in opposite orders, each by more than any stated margin, and it's otherwise too close to tell if one is within that margin. Signs are counted likewise. A percentage is null where the mean size is within the margin. Agreement between methods doesn't show that they're right.", "quantities": [{"quantity": "the energy of the equation, per molecule, in eV", "members": [{"member": "R–COOH → RCOO* + ½ H₂", "rev-vdW-DF2": -3.26, "r²SCAN+rVV10": -3.26, "optB88-vdW": -4.03, "BEEF-vdW": -2.84}, {"member": "R–C≡CH → RCC* + ½ H₂", "rev-vdW-DF2": -2.01, "r²SCAN+rVV10": -1.97, "optB88-vdW": -2.68, "BEEF-vdW": -1.63}, {"member": "R–NH₂ → RNH₂*", "rev-vdW-DF2": -2.12, "r²SCAN+rVV10": -2.12, "optB88-vdW": -2.73, "BEEF-vdW": -1.6}, {"member": "R–OH → RO* + ½ H₂", "rev-vdW-DF2": -2.63, "r²SCAN+rVV10": -2.57, "optB88-vdW": -3.33, "BEEF-vdW": -2.27}, {"member": "R–PO(OH)₂ → RPO₃* + H₂", "note": "The molecules have pulled 1 Al a cell out of the face, so they may go on to etch it.", "rev-vdW-DF2": -5.02, "r²SCAN+rVV10": -5.04, "optB88-vdW": -5.97, "BEEF-vdW": -4.55}, {"member": "R–PO(OH)₂ → RPO₃H* + ½ H₂", "rev-vdW-DF2": -3.86, "r²SCAN+rVV10": -3.89, "optB88-vdW": -4.68, "BEEF-vdW": -3.1}, {"member": "R–SH → RS* + ½ H₂", "rev-vdW-DF2": -2.61, "r²SCAN+rVV10": -2.55, "optB88-vdW": -3.25, "BEEF-vdW": -2.17}, {"member": "R–SO₃H → RSO₃* + ½ H₂", "rev-vdW-DF2": -3.54, "r²SCAN+rVV10": -3.55, "optB88-vdW": -4.33, "BEEF-vdW": -3.03}], "agreement": {"margin": 0.1, "r²SCAN+rVV10 against rev-vdW-DF2": {"on_each_member's_sign": {"agree": 8, "disagree": 0}, "on_each_pair's_order": {"agree": 27, "disagree": 0, "too_close_to_tell": 1}, "mean_difference": 0.0125, "mean_absolute_difference_as_percent_of_the_mean_size": 0.9, "mean_absolute_difference_in_changes_between_members_as_percent_of_their_mean_size": 3.6}, "optB88-vdW against rev-vdW-DF2": {"on_each_member's_sign": {"agree": 8, "disagree": 0}, "on_each_pair's_order": {"agree": 26, "disagree": 0, "too_close_to_tell": 2}, "mean_difference": -0.744, "mean_absolute_difference_as_percent_of_the_mean_size": 23.8, "mean_absolute_difference_in_changes_between_members_as_percent_of_their_mean_size": 11.2}, "BEEF-vdW against rev-vdW-DF2": {"on_each_member's_sign": {"agree": 8, "disagree": 0}, "on_each_pair's_order": {"agree": 25, "disagree": 0, "too_close_to_tell": 3}, "mean_difference": 0.482, "mean_absolute_difference_as_percent_of_the_mean_size": 15.4, "mean_absolute_difference_in_changes_between_members_as_percent_of_their_mean_size": 11.4}}}, {"quantity": "the change of work function, in eV"}]}